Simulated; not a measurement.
{"material": "amorphous Al₅₈Si₄₂ oxide", "family": "silicate, aluminate and oxynitride glasses", "design": {"Al": 58, "Mg": 0, "Sr": 0, "La": 0, "Y": 0, "Sc": 0, "Ta": 0, "Ti": 0, "nitrogen": 0}, "nominal_atomic_percent": {"Al": 21.4, "Si": 15.5, "O": 63.1}, "method": "One small cell of this glass, which a learned potential quenched from the melt. r²SCAN in the DFT code relaxed the atoms without spin, in a cell whose volume the potential had set, and HSE06 was run on the result. A gap lies between a cell's highest filled and lowest empty levels at Γ, so tail and defect states count. The formation energy is from the elements' crystals and O₂ and N₂ molecules, with no correction. The quench is many orders of magnitude faster than any real melt's, and the glass has no hydrogen or pores, so a deposited film may be denser or lighter. This composition may crystallise or unmix when it is really melted.", "check_against_measurements": "None of these values has been checked against measurements.", "atoms_in_the_cell": {"Al": 18, "O": 53, "Si": 13}, "shows_crystalline_order": false, "formation_energy_ev_per_atom": -2.981, "r2scan_gap_ev": 3.99, "hse06_gap_ev": 5.085, "relaxation": {"converged": true, "steps": 6, "energy_change_ev": -0.141, "largest_force_left_ev_per_angstrom": 0.041}, "structure_from_the_learned_potential": {"cubic_cell_side_angstrom": 10.306, "positions_angstrom": {"Al": [[3.609, 7.26, 4.502], [5.144, 8.013, 9.969], [5.957, 9.602, 5.457], [0.224, 7.317, 4.215], [10.191, 6.981, 6.966], [0.861, 1.529, 4.054], [9.69, 8.282, 1.319], [7.931, 8.952, 3.102], [1.738, 4.453, 3.551], [5.479, 1.844, 7.28], [3.453, 0.03, 5.22], [7.401, 6.796, 5.26], [8.33, 3.539, 7.922], [1.323, 0.493, 1.221], [9.852, 4.707, 4.964], [2.679, 8.086, 7.717], [8.922, 1.074, 1.202], [4.381, 0.114, 1.355]], "O": [[0.143, 0.609, 5.348], [5.319, 0.995, 2.575], [8.938, 4.23, 1.356], [6.484, 2.584, 4.608], [0.137, 1.132, 2.429], [4.452, 8.855, 4.827], [3.077, 4.29, 9.848], [8.516, 4.726, 9.163], [1.597, 2.349, 8.608], [6.123, 7.379, 8.658], [8.624, 7.046, 7.677], [0.467, 5.659, 3.646], [3.74, 8.802, 1.745], [1.101, 8.906, 1.299], [0.079, 0.936, 10.296], [4.64, 6.453, 3.398], [2.418, 9.609, 6.514], [0.711, 3.268, 4.398], [3.679, 8.242, 9.072], [6.55, 5.306, 5.471], [5.779, 7.133, 1.066], [9.287, 2.176, 8.239], [8.759, 3.996, 6.249], [7.649, 1.274, 10.304], [7.886, 9.217, 8.976], [9.217, 6.813, 0.57], [2.924, 0.904, 0.902], [6.308, 0.583, 8.071], [4.973, 0.739, 5.898], [2.393, 6.552, 1.086], [3.132, 6.924, 6.295], [2.223, 4.104, 1.969], [4.199, 2.397, 8.254], [6.721, 3.132, 7.034], [2.492, 0.893, 4.119], [6.569, 4.93, 2.34], [1.121, 7.488, 8.05], [9.537, 8.198, 3.113], [2.895, 4.343, 7.305], [2.082, 7.738, 3.532], [0.398, 0.007, 7.874], [6.944, 8.336, 6.27], [8.363, 4.133, 3.996], [9.126, 6.508, 5.223], [0.637, 4.944, 10.242], [0.765, 5.481, 6.3], [7.108, 10.259, 4.097], [7.721, 2.205, 2.429], [8.469, 9.635, 1.549], [5.637, 9.789, 0.116], [0.281, 8.372, 5.761], [7.0, 7.445, 3.505], [2.873, 5.09, 4.732]], "Si": [[9.36, 5.255, 0.115], [7.225, 3.825, 5.493], [6.89, 0.14, 9.485], [0.272, 1.407, 8.705], [2.394, 7.961, 1.878], [2.929, 3.299, 8.56], [7.852, 3.944, 2.477], [2.093, 4.983, 0.639], [2.408, 5.403, 6.245], [6.566, 1.466, 3.435], [0.749, 9.848, 6.363], [7.405, 8.002, 7.985], [5.94, 6.467, 2.496]]}}, "structure_relaxed_by_dft": {"cubic_cell_side_angstrom": 10.306, "positions_angstrom": {"Al": [[3.582, 7.159, 4.515], [5.146, 8.017, 9.959], [5.939, 9.55, 5.433], [0.219, 7.306, 4.239], [10.204, 7.0, 7.016], [0.891, 1.533, 4.056], [9.725, 8.265, 1.328], [7.946, 8.947, 3.096], [1.738, 4.486, 3.53], [5.465, 1.836, 7.269], [3.448, 10.297, 5.211], [7.393, 6.782, 5.25], [8.316, 3.536, 7.937], [1.34, 0.501, 1.201], [9.857, 4.707, 4.973], [2.66, 8.093, 7.779], [8.938, 1.074, 1.2], [4.374, 0.122, 1.323]], "O": [[0.151, 0.609, 5.334], [5.325, 0.999, 2.554], [8.978, 4.21, 1.383], [6.468, 2.586, 4.597], [0.154, 1.145, 2.419], [4.432, 8.796, 4.838], [3.077, 4.307, 9.817], [8.516, 4.717, 9.188], [1.575, 2.35, 8.604], [6.104, 7.395, 8.624], [8.622, 7.037, 7.693], [0.431, 5.653, 3.628], [3.746, 8.822, 1.77], [1.118, 8.911, 1.307], [0.077, 0.935, 10.289], [4.637, 6.439, 3.357], [2.406, 9.61, 6.52], [0.754, 3.282, 4.404], [3.662, 8.285, 9.122], [6.541, 5.296, 5.461], [5.821, 7.15, 1.052], [9.26, 2.157, 8.232], [8.763, 3.996, 6.266], [7.655, 1.274, 0.018], [7.891, 9.234, 8.953], [9.225, 6.792, 0.606], [2.931, 0.928, 0.872], [6.308, 0.614, 8.092], [4.982, 0.693, 5.893], [2.406, 6.561, 1.074], [3.118, 6.935, 6.354], [2.231, 4.112, 1.956], [4.171, 2.392, 8.23], [6.71, 3.137, 7.022], [2.514, 0.883, 4.106], [6.609, 4.951, 2.326], [1.115, 7.469, 8.129], [9.548, 8.209, 3.129], [2.827, 4.312, 7.266], [2.079, 7.722, 3.537], [0.382, 0.002, 7.868], [6.956, 8.32, 6.254], [8.361, 4.127, 4.017], [9.107, 6.506, 5.21], [0.646, 4.947, 10.228], [0.748, 5.534, 6.283], [7.102, 10.252, 4.08], [7.723, 2.213, 2.435], [8.486, 9.619, 1.536], [5.647, 9.791, 0.107], [0.275, 8.362, 5.792], [6.996, 7.454, 3.511], [2.852, 5.206, 4.718]], "Si": [[9.375, 5.241, 0.132], [7.239, 3.823, 5.497], [6.901, 0.145, 9.49], [0.253, 1.406, 8.693], [2.414, 7.963, 1.887], [2.906, 3.297, 8.545], [7.872, 3.951, 2.489], [2.104, 4.99, 0.624], [2.385, 5.435, 6.263], [6.555, 1.474, 3.42], [0.748, 9.855, 6.357], [7.411, 7.997, 8.0], [5.948, 6.471, 2.475]]}}, "run_times": ["a learned potential's quench at 7 K/ps in LAMMPS, 4 melts to a run, 4 runs (401 atoms): 2,951 to 3,167 s each on 4 vCPUs (Intel Xeon).", "a learned potential's quench of 6 small cells in LAMMPS (84 atoms): 207 s on 4 vCPUs (AMD EPYC).", "r²SCAN relaxation, 6 runs (84 atoms): 24 to 88 s each on 16 vCPUs (Intel Xeon).", "r²SCAN single point, 6 runs (84 atoms): 7 to 12 s each on 16 vCPUs (Intel Xeon).", "HSE06 single point, 6 runs (84 atoms): 19 to 33 s each on 16 vCPUs (Intel Xeon)."]}